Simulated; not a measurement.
{"material": "Pnma ZrPtGe(100) on P4₂/nmc HfO₂(001)", "family": "metals on semiconductors and insulators", "design": {"substrate": "HfO2 P4_2/nmc", "film": "ZrPtGe", "fit": 1}, "method": "One abrupt interface between two stoichiometric slabs in vacuum, at 0 K, with the film strained to the substrate. Indices are on the axes of each space group's standard setting. Each crystal was relaxed beforehand in r²SCAN+rVV10 in VASP. The learned potential PET-MAD ranked its faces and endings, and with D3 chose the arrangement, and but for magnetic metals and some other magnets set the film's thinning and inner displacements and each slab's far face, which DFT holds as they are. r²SCAN+rVV10 in our DFT code (PAW, 480 eV, dipole correction) relaxed up to 6 Å on each side of the interface, and the same atoms of each slab alone, for up to three pairs of endings. The values are those of the pair with the highest work of separation less the cost of its two cuts, which is the potential's less what the bare slabs gain in DFT. Band edges are those of the unstrained bulk crystals in HSE06, plus any spin–orbit shift from r²SCAN in VASP, lined up by the atoms' potentials in each slab's middle, and followed to the interface along any field there.", "check_against_measurements": {"summary": "The barriers were compared with published measurements on 249 pairs, whatever face was measured and with a pair's two barriers related by its measured gap, and were 0.45 eV off for electrons and 0.53 for holes (root mean square), with the largest misses on wide gaps. Their differences between two substrates under one metal beat predicting none, though for electrons only narrowly without the gaps of over 5 eV, but those between two metals on one substrate didn't: they were 0.44 eV off against 0.38, though 70% of those measured at 0.2 eV or more had the right sign. The works were compared with those of 62 pairs, mostly from liquid drops on ceramics or glass and then raised by 28% (the median by which the solid metals' calculated surface energies exceed their liquids' measured surface tensions), and were 0.76 J/m² too high on average, most of all on nitrides, SiC and diamond, and their differences were worse than predicting none (1.04 against 0.54 J/m²). The dipole is unchecked. Where two metals' barriers were calculated to differ by 0.65 eV or more, the measured difference was typically a third of that, so a ranking of metals is the calculation's, and may not hold in real contacts. The 25 electron barriers that were calculated at 0.6 eV or less, with 1.5 eV or more for holes, were 0.5 eV too low on average. About a fifth of the library was added after this comparison: most of its magnets, ordered alloys and semimetals, every crystal of over 24 atoms, and those with Pr, Nd or a noble gas. Eleven electron barriers with those metals, seven of them Cr's, were then 0.77 eV off, or 0.43 without Cr on BN, which was 2.2 eV too low. Three more were stopped unfinished.", "properties": {"electron barrier": {"bar": "missed, with an error in a change of substrate of 0.63 eV, against a bar of 0.40 and 1.31 for predicting no change", "least_change_taken_as_resolved": "0.65 eV"}, "hole barrier": {"bar": "missed, with an error in a change of substrate of 0.80 eV, against a bar of 0.40 and 1.71 for predicting no change", "least_change_taken_as_resolved": "0.8 eV"}}, "failed": {"a barrier's change between two metals on one substrate": "an error of 0.44 eV, against a bar of 0.40 and 0.38 for predicting no change", "work of separation": "an error in a change of 1.04 J/m², against a bar of 0.45 and 0.54 for predicting no change"}}, "known_limit": "Against measurements of liquid metals on crystals with a gap, this method's works of separation did worse than predicting no change. They are those of ideal, clean faces, and can be many times the measured ones, above all on diamond, SiC and nitrides.", "warnings": ["Nothing tests how far the two crystals would react in time, or whether this interface could be grown. Other faces, endings or oxygen contents can give very different values."], "caution": "Some of these results are doubtful; see the notes after them.", "substrate": {"formula": "HfO2", "space_group": "P4_2/nmc", "lattice_lengths_A": [3.564, 3.564, 5.152], "face": "(001)", "cells_in_the_ending": 1, "outer_planes_before_relaxing": "O, Hf at 1.0 Å, O at 2.1 Å, O at 2.6 Å", "on_the_relaxed_bare_face": "each element's outermost atom lies at a depth of 0.0 Å for O and 0.9 Å for Hf", "hse06_gap_eV": 6.3, "r2scan_rvv10_gap_without_spin_orbit_coupling_eV": 5.16, "spin_orbit_coupling_included": true, "bare_ionisation_energy_eV": 9.08, "bare_electron_affinity_eV": 2.78}, "film": {"formula": "ZrPtGe", "space_group": "Pnma", "lattice_lengths_A": [6.677, 3.977, 7.685], "face": "(100)", "cells_in_the_ending": 1, "outer_planes_before_relaxing": "Zr, Zr at 0.4 Å, Pt at 1.1 Å, Ge₂ at 1.9 Å", "on_the_relaxed_bare_face": "each element's outermost atom lies at a depth of 0.0 Å for Zr, 0.9 Å for Pt and 1.3 Å for Ge", "note": "The lattice lengths are the unstrained crystal's, and the bare levels the strained film's.", "bare_work_function_eV": 3.61}, "fit": "2 cells of ZrPtGe(100) on 5 of HfO₂(001), with [010] along [120], in 63.5 Å² and 153 atoms; the film is strained by +3.7% and +0.2% in the plane and −1.6% along its normal", "values": {"electron_barrier_eV": 1.21, "hole_barrier_eV": 5.09, "work_of_separation_J_per_m2": 2.4, "shortest_distance_across_A": 2.12, "interface_dipole_eV": -0.38}, "standard_errors": {}, "definitions": {"electron_barrier_eV": "The substrate's conduction edge less the Fermi level.", "hole_barrier_eV": "The Fermi level less the substrate's valence edge.", "work_of_separation_J_per_m2": "The energy to part the interface into two relaxed slabs, with the film still strained.", "shortest_distance_across_A": "The shortest distance between an atom of the substrate and one of the film.", "interface_dipole_eV": "How far joining raises the film's levels against the substrate's, from where a common vacuum level puts them."}, "search": ["the learned potential PET-MAD, with D3's dispersion, relaxed 48 placings of 3 pairs of endings, and has a work of separation of 2.59 J/m² for this one", "HfO₂ ends, before relaxing and in one cell of its face, in O, Hf at 1.0 Å, O at 2.1 Å, O at 2.6 Å", "ZrPtGe ends, before relaxing and in one cell of its face, in Zr, Zr at 0.4 Å, Pt at 1.1 Å, Ge₂ at 1.9 Å"], "other_endings": ["in the same DFT with ZrPtGe ending in Zr, Pt at 0.8 Å, Ge₂ at 1.5 Å, Pt at 2.2 Å, which ranks 0.84 J/m² behind: electron barrier 1.42 eV, hole barrier 4.88 eV, dipole −0.86 eV and work of separation 1.56 J/m², with a bare work function of 3.34 eV for ZrPtGe and Zr–O nearest across (its joined cell's furthest atom, of Pt, moved 0.55 Å)"], "bonding": "shortest distance across 2.12 Å (Zr–O, the film's atom first); contacts within 1.17 times their covalent radii and 0.7 Å of both atoms' shortest: Zr–O 14.2 per nm² at 2.12–2.46 Å, Pt–Hf 1.6 per nm² at 3.36 Å", "structure": {"cell_A": [[3.564, 7.128, 0.0], [-7.128, 3.564, 0.0], [0.0, 0.0, 44.8]], "symbols": "O Hf O O Hf O O Hf O O Hf O O Hf O O Hf O O Hf O O Hf O O Hf O O Hf O O Hf O O Hf O O Hf O O Hf O O Hf O O Hf O O Hf O O Hf O O Hf O O Hf O O Hf O O Hf O O Hf O O Hf O O Hf O O Hf O O Hf O O Hf O O Hf O O Hf O O Hf O O Hf O O Hf O O Hf O O Hf O Pt Ge Ge Pt Zr Zr Pt Ge Ge Pt Zr Zr Pt Ge Ge Pt Zr Zr Pt Ge Ge Pt Zr Zr Pt Ge Ge Pt Zr Zr Pt Ge Ge Pt Zr Zr Pt Ge Ge Pt Zr Zr Pt Ge Ge Pt Zr Zr", "substrate_atoms": 105, "positions_from_the_learned_potential_A": [[-1.81, 3.57, 7.03], [-1.8, 5.35, 7.97], [-3.59, 5.36, 8.91], [-1.8, 3.57, 9.64], [-3.59, 3.56, 10.61], [-3.57, 5.35, 11.61], [-1.78, 3.56, 12.21], [-1.78, 5.35, 13.22], [-3.56, 5.35, 14.26], [-1.78, 3.56, 14.76], [-3.56, 3.56, 15.8], [-3.56, 5.35, 16.84], [-1.78, 3.56, 17.33], [-1.78, 5.35, 18.37], [-3.57, 5.41, 19.45], [-1.85, 3.6, 19.87], [-3.6, 3.53, 20.94], [-3.78, 5.35, 22.04], [-1.8, 3.44, 22.37], [-1.91, 5.1, 23.5], [-3.58, 4.62, 24.48], [-1.81, 7.14, 7.03], [-1.8, 8.92, 7.97], [-3.59, 8.92, 8.91], [-1.8, 7.14, 9.64], [-3.59, 7.13, 10.61], [-3.57, 8.91, 11.61], [-1.78, 7.13, 12.21], [-1.78, 8.91, 13.22], [-3.56, 8.91, 14.26], [-1.78, 7.13, 14.76], [-3.56, 7.13, 15.8], [-3.56, 8.91, 16.84], [-1.78, 7.13, 17.33], [-1.78, 8.91, 18.37], [-3.53, 8.89, 19.47], [-1.72, 7.12, 20.0], [-3.51, 7.11, 20.89], [-3.85, 8.79, 22.07], [-1.97, 7.01, 22.72], [-2.09, 8.86, 23.47], [-3.65, 9.47, 24.6], [-5.37, 3.57, 7.03], [-5.37, 5.35, 7.97], [-0.02, 1.79, 8.91], [-5.37, 3.57, 9.64], [3.54, 7.13, 10.61], [-0.0, 1.78, 11.61], [-5.34, 3.56, 12.21], [-5.35, 5.35, 13.22], [0.0, 1.78, 14.26], [-5.35, 3.56, 14.76], [0.0, 0.0, 15.8], [0.0, 1.78, 16.84], [-5.35, 3.56, 17.33], [-5.35, 5.35, 18.37], [-0.03, 1.8, 19.47], [-5.35, 3.6, 19.93], [0.02, 0.12, 21.0], [0.47, 1.98, 21.93], [-5.55, 3.47, 22.55], [-5.38, 5.24, 23.64], [-0.16, 1.67, 24.47], [1.76, 3.57, 7.03], [1.76, 5.35, 7.97], [-0.02, 5.36, 8.91], [1.76, 3.57, 9.64], [-0.02, 3.56, 10.61], [-0.0, 5.35, 11.61], [-5.34, 7.13, 12.21], [1.78, 5.35, 13.22], [-0.0, 5.35, 14.26], [1.78, 3.56, 14.76], [0.0, 3.56, 15.8], [-0.0, 5.35, 16.84], [1.78, 3.56, 17.33], [1.78, 5.35, 18.37], [-0.01, 5.35, 19.45], [1.78, 3.61, 20.03], [-0.08, 3.6, 20.87], [0.15, 5.32, 22.05], [1.66, 3.65, 24.03], [1.67, 5.66, 23.61], [-0.24, 5.59, 24.64], [1.76, 7.14, 7.03], [-1.8, 1.79, 7.97], [-0.02, 8.92, 8.91], [1.76, 7.14, 9.64], [-0.02, 7.13, 10.61], [-0.0, 8.91, 11.61], [1.78, 7.13, 12.21], [-1.78, 1.78, 13.22], [-3.56, 1.78, 14.26], [1.78, 7.13, 14.76], [0.0, 7.13, 15.8], [-3.56, 1.78, 16.84], [1.78, 7.13, 17.33], [-1.78, 1.78, 18.37], [-3.56, 1.78, 19.49], [1.81, 7.1, 19.91], [0.09, 7.13, 20.95], [-0.2, 8.88, 22.08], [1.87, 7.38, 22.43], [-2.15, 1.82, 23.73], [-0.44, 8.89, 24.72], [-1.8, 9.58, 37.77], [-4.09, 8.5, 37.75], [0.56, 8.4, 37.64], [0.88, 6.02, 36.77], [-1.72, 7.32, 36.2], [-3.63, 10.5, 35.81], [0.83, 8.27, 34.96], [1.28, 5.81, 34.31], [-1.4, 9.39, 34.24], [-3.62, 8.27, 33.63], [-0.86, 6.89, 32.85], [2.64, 7.36, 32.46], [-1.74, 9.55, 31.69], [-3.97, 8.43, 31.08], [0.46, 8.44, 30.95], [0.93, 6.0, 30.33], [-1.83, 7.36, 29.54], [-3.57, 10.49, 29.28], [0.8, 8.25, 28.38], [1.3, 5.73, 27.75], [-1.47, 9.5, 27.68], [-3.6, 8.33, 27.37], [-0.27, 7.19, 26.07], [2.9, 7.38, 26.06], [-3.58, 6.02, 37.77], [-5.87, 4.94, 37.75], [-1.22, 4.84, 37.64], [-0.91, 2.45, 36.77], [-3.5, 3.75, 36.2], [-5.41, 6.93, 35.81], [-0.95, 4.71, 34.96], [-0.5, 2.25, 34.31], [-3.18, 5.82, 34.24], [-5.41, 4.71, 33.63], [-2.64, 3.32, 32.85], [0.86, 3.8, 32.46], [-3.52, 5.99, 31.69], [-5.72, 4.87, 31.09], [-1.29, 4.88, 30.84], [-0.86, 2.4, 30.49], [-3.6, 3.86, 29.54], [-5.35, 6.87, 29.19], [-1.01, 4.82, 28.02], [-0.65, 2.34, 27.98], [-3.21, 5.92, 27.55], [-5.5, 4.88, 27.14], [-3.0, 3.47, 26.24], [0.15, 3.56, 25.66]], "relaxed_positions_A": [[-1.81, 3.57, 7.03], [-1.8, 5.35, 7.97], [-3.59, 5.36, 8.91], [-1.8, 3.57, 9.64], [-3.59, 3.56, 10.61], [-3.57, 5.35, 11.61], [-1.78, 3.56, 12.21], [-1.78, 5.35, 13.22], [-3.56, 5.35, 14.26], [-1.78, 3.56, 14.76], [-3.56, 3.56, 15.8], [-3.56, 5.35, 16.84], [-1.78, 3.56, 17.33], [-1.78, 5.35, 18.37], [-3.56, 5.39, 19.42], [-1.86, 3.6, 19.88], [-3.62, 3.61, 21.0], [-3.81, 5.44, 22.04], [-1.76, 3.61, 22.4], [-1.99, 5.28, 23.65], [-3.61, 4.41, 24.37], [-1.81, 7.14, 7.03], [-1.8, 8.92, 7.97], [-3.59, 8.92, 8.91], [-1.8, 7.14, 9.64], [-3.59, 7.13, 10.61], [-3.57, 8.91, 11.61], [-1.78, 7.13, 12.21], [-1.78, 8.91, 13.22], [-3.56, 8.91, 14.26], [-1.78, 7.13, 14.76], [-3.56, 7.13, 15.8], [-3.56, 8.91, 16.84], [-1.78, 7.13, 17.33], [-1.78, 8.91, 18.37], [-3.53, 8.86, 19.41], [-1.71, 7.11, 19.88], [-3.48, 7.12, 20.85], [-3.78, 8.78, 22.03], [-1.79, 7.0, 22.43], [-2.02, 8.74, 23.48], [-3.58, 9.54, 24.51], [-5.37, 3.57, 7.03], [-5.37, 5.35, 7.97], [-0.02, 1.79, 8.91], [-5.37, 3.57, 9.64], [3.54, 7.13, 10.61], [-0.0, 1.78, 11.61], [-5.34, 3.56, 12.21], [-5.35, 5.35, 13.22], [0.0, 1.78, 14.26], [-5.35, 3.56, 14.76], [0.0, 0.0, 15.8], [0.0, 1.78, 16.84], [-5.35, 3.56, 17.33], [-5.35, 5.35, 18.37], [-0.03, 1.81, 19.41], [-5.35, 3.6, 19.92], [0.02, 0.12, 21.05], [0.43, 1.97, 21.9], [-5.5, 3.45, 22.53], [-5.39, 5.2, 23.69], [-0.2, 1.72, 24.38], [1.76, 3.57, 7.03], [1.76, 5.35, 7.97], [-0.02, 5.36, 8.91], [1.76, 3.57, 9.64], [-0.02, 3.56, 10.61], [-0.0, 5.35, 11.61], [-5.34, 7.13, 12.21], [1.78, 5.35, 13.22], [0.0, 5.35, 14.26], [1.78, 3.56, 14.76], [0.0, 3.56, 15.8], [0.0, 5.35, 16.84], [1.78, 3.56, 17.33], [1.78, 5.35, 18.37], [-0.01, 5.32, 19.39], [1.78, 3.59, 19.99], [-0.08, 3.62, 20.89], [0.35, 5.33, 21.94], [1.74, 3.63, 23.98], [1.74, 5.64, 23.6], [-0.14, 5.54, 24.51], [1.76, 7.14, 7.03], [-1.8, 1.79, 7.97], [-0.02, 8.92, 8.91], [1.76, 7.14, 9.64], [-0.02, 7.13, 10.61], [-0.0, 8.91, 11.61], [1.78, 7.13, 12.21], [-1.78, 1.78, 13.22], [-3.56, 1.78, 14.26], [1.78, 7.13, 14.76], [0.0, 7.13, 15.8], [-3.56, 1.78, 16.84], [1.78, 7.13, 17.33], [-1.78, 1.78, 18.37], [-3.56, 1.77, 19.43], [1.82, 7.1, 19.91], [0.07, 7.14, 20.96], [-0.11, 8.93, 22.02], [1.88, 7.39, 22.45], [-2.12, 1.92, 23.63], [-0.34, 8.87, 24.66], [-1.88, 9.64, 37.67], [-4.17, 8.56, 37.64], [0.49, 8.47, 37.53], [0.8, 6.08, 36.67], [-1.79, 7.38, 36.1], [-3.7, 10.56, 35.71], [0.76, 8.33, 34.85], [1.21, 5.87, 34.21], [-1.48, 9.45, 34.14], [-3.7, 8.33, 33.53], [-0.94, 6.95, 32.75], [2.57, 7.42, 32.36], [-1.81, 9.61, 31.59], [-4.06, 8.49, 30.98], [0.39, 8.48, 30.86], [0.84, 6.02, 30.19], [-1.91, 7.4, 29.47], [-3.64, 10.52, 29.16], [0.75, 8.24, 28.27], [1.3, 5.75, 27.54], [-1.5, 9.51, 27.63], [-3.59, 8.32, 27.23], [-0.52, 7.13, 26.02], [3.0, 7.38, 25.99], [-3.66, 6.08, 37.67], [-5.95, 5.0, 37.64], [-1.3, 4.9, 37.53], [-0.98, 2.51, 36.67], [-3.57, 3.81, 36.1], [-5.48, 6.99, 35.71], [-1.02, 4.77, 34.85], [-0.57, 2.31, 34.21], [-3.26, 5.88, 34.14], [-5.48, 4.77, 33.53], [-2.72, 3.39, 32.75], [0.78, 3.86, 32.36], [-3.6, 6.05, 31.59], [-5.82, 4.95, 30.98], [-1.36, 4.94, 30.83], [-0.95, 2.48, 30.32], [-3.67, 3.91, 29.49], [-5.37, 6.92, 29.04], [-0.98, 4.8, 28.13], [-0.7, 2.33, 27.82], [-3.13, 5.92, 27.36], [-5.45, 4.89, 27.03], [-3.02, 3.44, 26.2], [0.17, 3.59, 25.61]], "largest_force_eV_per_A": 0.056}, "notes_on_the_results": {"warnings": ["The joined cell has rearranged, moving an atom of O in HfO₂ by 1.5 Å, and another search could end elsewhere.", "The crystals have begun to react or mix, and the values include that. These atoms have lost at least half of their shortest bonds to their own crystal, and are bonded to the other: 1 O of HfO₂ (from Hf to Zr)."]}, "run_times": ["structure search with the learned potential PET-MAD and D3 (153 atoms): 459 s on 16 vCPUs (AMD EPYC).", "r²SCAN+rVV10 potentials and edges of a bulk crystal in our DFT code (6 atoms): 4 s on 16 vCPUs (AMD EPYC).", "HSE06 band edges of a bulk crystal in our DFT code (6 atoms): 7 s on 16 vCPUs (AMD EPYC).", "r²SCAN+rVV10 relaxation of a slab in our DFT code, 5 runs (48 to 153 atoms): 41 to 1,090 s each on 16 vCPUs (AMD EPYC).", "r²SCAN+rVV10 single point of a slab in our DFT code, 5 runs (48 to 153 atoms): 43 to 383 s each on 16 vCPUs (AMD EPYC, Intel Xeon)."]}